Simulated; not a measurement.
{"series": "Adsorption of the compounds MH4 on bare rutile SnO₂(110)", "what_changes": "the central atom M", "about": "These values are gathered from the members' own records, and the series may have further members that aren't given here. A pair of members is compared in the methods that have both. The methods disagree on it if two put it in opposite orders, each by more than any stated margin, and it's otherwise too close to tell if one is within that margin. Signs are counted likewise. A percentage is null where the mean size is within the margin. Agreement between methods doesn't show that they're right.", "quantities": [{"quantity": "adsorption energy, in eV", "methods_and_checks": ["Plane-wave PAW DFT, with one adsorbate in a periodic slab's cell. A learned potential proposed the poses, r²SCAN+rVV10 relaxed the best, and the other functionals took its lowest structure, which they relaxed again on metals and left as it was elsewhere, so another form may be lower in them. Each value is for the lowest structure found in which the adsorbate stays whole, counted from the clean slab and the free adsorbate, and is negative for binding. A member that reacted in every start, or in effect in its lowest structure, is missing. Reactions weren't searched for and no barrier was calculated, so a member with no remark on a lower product may be only metastable too. Members can also differ in their cell, as each one's coverage shows, and unlike surfaces in their slab's thickness and in how fully they're ended."], "members": [{"member": "CH4", "note": "0.8 per nm²; no bond to the surface", "r²SCAN+rVV10": -0.41, "rev-vdW-DF2": -0.29, "RPBE-D3": -0.25, "HSE06-D3": -0.41, "ωB97M-V": -0.44}, {"member": "SiH4", "note": "0.8 per nm²; H partly bonded to the surface's Sn at 2.08 Å; the search also met a lower product of a reaction, at -2.98 eV in r²SCAN+rVV10; that product may have a partly filled band, so its energy may depend more than usual on the coverage; its class is unchecked against measurements; its own record has a doubt", "r²SCAN+rVV10": -0.63, "rev-vdW-DF2": -0.51, "RPBE-D3": -0.42, "HSE06-D3": -0.68, "ωB97M-V": -0.65}, {"member": "GeH4", "note": "0.8 per nm²; H partly bonded to the surface's Sn at 2.06 Å; the search also met a lower product of a reaction, at -2.38 eV in r²SCAN+rVV10; that product may have a partly filled band, so its energy may depend more than usual on the coverage; its class is unchecked against measurements; its own record has a doubt", "r²SCAN+rVV10": -0.66, "rev-vdW-DF2": -0.53, "RPBE-D3": -0.46, "HSE06-D3": -0.72, "ωB97M-V": -0.68}], "agreement": {"margin": 0.05, "all methods": {"on_each_member's_sign": {"agree": 3, "disagree": 0}, "on_each_pair's_order": {"agree": 2, "disagree": 0, "too_close_to_tell": 1}}, "rev-vdW-DF2 against r²SCAN+rVV10": {"on_each_member's_sign": {"agree": 3, "disagree": 0}, "on_each_pair's_order": {"agree": 2, "disagree": 0, "too_close_to_tell": 1}, "mean_difference": 0.123, "mean_absolute_difference_as_percent_of_the_mean_size": 21.8, "mean_absolute_difference_in_changes_between_members_as_percent_of_their_mean_size": 4.0}, "RPBE-D3 against r²SCAN+rVV10": {"on_each_member's_sign": {"agree": 3, "disagree": 0}, "on_each_pair's_order": {"agree": 2, "disagree": 0, "too_close_to_tell": 1}, "mean_difference": 0.19, "mean_absolute_difference_as_percent_of_the_mean_size": 33.5, "mean_absolute_difference_in_changes_between_members_as_percent_of_their_mean_size": 20.0}, "HSE06-D3 against r²SCAN+rVV10": {"on_each_member's_sign": {"agree": 3, "disagree": 0}, "on_each_pair's_order": {"agree": 2, "disagree": 0, "too_close_to_tell": 1}, "mean_difference": -0.0367, "mean_absolute_difference_as_percent_of_the_mean_size": 6.5, "mean_absolute_difference_in_changes_between_members_as_percent_of_their_mean_size": 24.0}, "ωB97M-V against r²SCAN+rVV10": {"on_each_member's_sign": {"agree": 3, "disagree": 0}, "on_each_pair's_order": {"agree": 2, "disagree": 0, "too_close_to_tell": 1}, "mean_difference": -0.0233, "mean_absolute_difference_as_percent_of_the_mean_size": 4.1, "mean_absolute_difference_in_changes_between_members_as_percent_of_their_mean_size": 4.0}}}]}